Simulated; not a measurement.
{"material": "R-3m BaTiF₆(11-20) on P-3m1 BaMg₂Sb₂(0001)", "family": "junctions of semiconductors and insulators", "design": {"substrate": "BaMg2Sb2", "film": "BaTiF6", "fit": 1}, "method": "One abrupt interface between two stoichiometric slabs in vacuum, at 0 K, with the film strained to the substrate. Indices are on the axes of each space group's standard setting. Each crystal was relaxed beforehand in r²SCAN+rVV10 in VASP. The learned potential PET-MAD ranked its faces and endings, and with D3 chose the arrangement, and but for magnetic metals and some other magnets set the film's thinning and inner displacements and each slab's far face, which DFT holds as they are. r²SCAN+rVV10 in our DFT code (PAW, 480 eV, dipole correction) relaxed up to 6 Å on each side of the interface, and the same atoms of each slab alone, for up to three pairs of endings. The values are those of the pair with the highest work of separation less the cost of its two cuts, which is the potential's less what the bare slabs gain in DFT. Band edges are those of the unstrained bulk crystals in HSE06, plus any spin–orbit shift from r²SCAN in VASP, lined up by the atoms' potentials in each slab's middle, and followed to the interface along any field there.", "check_against_measurements": {"summary": "The valence offsets were compared with published measurements on 103 pairs, whatever face was measured, and the conduction offsets on 40, many of them derived from measured gaps. They were 0.91 and 0.93 eV off (root mean square). Half of the valence offsets were within 0.38 eV, but 19 missed by over 1 eV, and the worst by 3.9 eV. Sorted afterwards, those with a face that is said to be made neutral by a partly filled plane, or with a warning of a field, did no better than predicting no change, and those with a gap of over 6 eV were about 1.2 eV off. The work and the dipole are unchecked. About a fifth of the library was added after this comparison: most of its magnets, ordered alloys and semimetals, every crystal of over 24 atoms, and those with Pr, Nd or a noble gas.", "properties": {"valence offset": {"bar": "missed, with a mean error in a change of 0.92 eV, against a bar of 0.35 and 1.76 for predicting no change", "least_change_taken_as_resolved": "0.95 eV"}, "conduction offset": {"bar": "missed, with a mean error in a change of 0.70 eV, against a bar of 0.35 and 1.42 for predicting no change", "least_change_taken_as_resolved": "0.95 eV"}}}, "warnings": ["Nothing tests how far the two crystals would react in time, or whether this interface could be grown. Other faces, endings or oxygen contents can give very different values."], "caution": "Some of these results are doubtful; see the notes after them.", "substrate": {"formula": "BaMg2Sb2", "space_group": "P-3m1", "lattice_lengths_A": [4.776, 4.776, 8.149], "face": "(0001)", "cells_in_the_ending": 1, "outer_planes_before_relaxing": "Mg, Sb at 0.9 Å", "on_the_relaxed_bare_face": "each element's outermost atom lies at a depth of 0.0 Å for Mg, 0.5 Å for Sb and 2.8 Å for Ba", "hse06_gap_eV": 1.17, "r2scan_rvv10_gap_without_spin_orbit_coupling_eV": 1.16, "spin_orbit_coupling_included": true, "bare_ionisation_energy_eV": 4.18, "bare_electron_affinity_eV": 3.02}, "film": {"formula": "BaTiF6", "space_group": "R-3m", "lattice_lengths_A": [7.346, 7.346, 7.177], "face": "(11-20)", "cells_in_the_ending": 1, "outer_planes_before_relaxing": "F₂, BaTiF₂ at 1.3 Å, F₂ at 2.6 Å", "on_the_relaxed_bare_face": "each element's outermost atom lies at a depth of 0.0 Å for F, 1.2 Å for Ti and 1.5 Å for Ba", "note": "The lattice lengths are the unstrained crystal's, and the bare levels the strained film's.", "hse06_gap_eV": 6.64, "r2scan_rvv10_gap_without_spin_orbit_coupling_eV": 4.98, "spin_orbit_coupling_included": true, "bare_ionisation_energy_eV": 10.68, "bare_electron_affinity_eV": 4.04}, "fit": "2 cells of BaTiF₆(11-20) on 3 of BaMg₂Sb₂(0001), with [1-10-1] along [11-20], in 59.3 Å² and 125 atoms; the film is strained by −0.2% and −2.5% in the plane and +1.2% along its normal", "values": {"valence_offset_eV": -6.3, "conduction_offset_eV": -0.82, "work_of_separation_J_per_m2": 0.5, "shortest_distance_across_A": 1.96, "interface_dipole_eV": 0.2, "alignment": "staggered (type II), with the lower conduction edge in BaTiF₆ and the higher valence edge in BaMg₂Sb₂"}, "standard_errors": {"valence_offset_eV": 0.2, "conduction_offset_eV": 0.2, "interface_dipole_eV": 0.2}, "definitions": {"valence_offset_eV": "The film's valence edge less the substrate's.", "conduction_offset_eV": "The film's conduction edge less the substrate's.", "work_of_separation_J_per_m2": "The energy to part the interface into two relaxed slabs, with the film still strained.", "shortest_distance_across_A": "The shortest distance between an atom of the substrate and one of the film.", "interface_dipole_eV": "How far joining raises the film's levels against the substrate's, from where a common vacuum level puts them.", "standard_errors": "Rough allowances for tied endings, a field in a slab, charge in r²SCAN's bands or a semimetal's gap on the k-mesh. They aren't statistical, and leave out the method's own error."}, "search": ["the learned potential PET-MAD, with D3's dispersion, relaxed 32 placings, and has a work of separation of 0.79 J/m² for this one", "BaMg₂Sb₂ ends, before relaxing and in one cell of its face, in Mg, Sb at 0.9 Å", "BaTiF₆ ends, before relaxing and in one cell of its face, in F₂, BaTiF₂ at 1.3 Å, F₂ at 2.6 Å"], "other_endings": [], "bonding": "shortest distance across 1.96 Å (F–Mg, the film's atom first); contacts within 1.17 times their covalent radii and 0.7 Å of both atoms' shortest: F–Mg 5.1 per nm² at 1.96–2.06 Å", "structure": {"cell_A": [[4.776, 0.0, 0.0], [-2.388, 12.408, 0.0], [0.0, 0.0, 56.0]], "symbols": "Mg Sb Ba Sb Mg Mg Sb Ba Sb Mg Mg Sb Ba Sb Mg Mg Sb Ba Sb Mg Mg Sb Ba Sb Mg Mg Sb Ba Sb Mg Mg Sb Ba Sb Mg Mg Sb Ba Sb Mg Mg Sb Ba Sb Mg F F Ba Ti F F F F F F Ba Ti F F F F F F Ba Ti F F F F F F Ba Ti F F F F F F Ba Ti F F F F F F Ba Ti F F F F F F Ba Ti F F F F F F Ba Ti F F F F F F Ba Ti F F F F F F Ba Ti F F F F", "substrate_atoms": 45, "positions_from_the_learned_potential_A": [[2.38, 1.38, 7.11], [-0.0, 2.76, 7.64], [0.0, 0.0, 9.95], [2.39, 1.38, 12.13], [0.0, 2.76, 13.01], [2.39, 1.38, 15.03], [0.0, 2.76, 15.9], [0.0, 0.0, 18.09], [2.39, 1.38, 20.28], [0.0, 2.76, 21.16], [2.39, 1.38, 23.18], [0.0, 2.76, 24.05], [4.75, 0.07, 26.27], [2.34, 1.26, 28.51], [-0.06, 2.69, 29.27], [-0.0, 5.52, 7.11], [2.39, 6.89, 7.64], [2.39, 4.14, 9.95], [0.0, 5.51, 12.13], [2.39, 6.89, 13.01], [0.0, 5.51, 15.03], [2.39, 6.89, 15.9], [2.39, 4.14, 18.09], [0.0, 5.51, 20.28], [2.39, 6.89, 21.16], [0.0, 5.51, 23.18], [2.39, 6.89, 24.05], [2.42, 4.14, 26.5], [0.09, 5.58, 28.65], [2.51, 7.15, 29.21], [2.38, 9.65, 7.11], [-0.0, 11.03, 7.64], [0.0, 8.28, 9.95], [2.39, 9.65, 12.13], [0.0, 11.03, 13.01], [2.39, 9.65, 15.03], [0.0, 11.03, 15.9], [0.0, 8.27, 18.09], [2.39, 9.65, 20.28], [0.0, 11.03, 21.16], [2.39, 9.65, 23.18], [0.0, 11.03, 24.05], [0.01, 8.19, 26.22], [2.39, 9.68, 28.04], [-0.0, 10.83, 29.07], [1.51, 3.74, 48.89], [3.95, 2.24, 48.88], [2.13, 6.09, 47.47], [0.34, 2.99, 47.69], [1.15, 1.29, 47.69], [-0.47, 4.69, 47.68], [3.98, 2.37, 46.31], [1.49, 3.61, 46.31], [2.12, 0.51, 45.14], [3.33, 5.48, 45.14], [2.73, 2.99, 43.85], [-0.26, 6.09, 43.85], [0.46, 4.37, 43.85], [0.22, 1.62, 43.85], [3.32, 5.48, 42.55], [2.14, 0.5, 42.55], [1.54, 3.61, 41.43], [3.92, 2.38, 41.43], [2.13, 6.09, 40.13], [0.34, 2.99, 40.13], [1.06, 1.27, 40.13], [-0.38, 4.72, 40.13], [3.92, 2.38, 38.83], [1.54, 3.61, 38.83], [2.14, 0.5, 37.71], [3.32, 5.48, 37.71], [2.75, 2.97, 36.53], [-0.25, 6.07, 36.45], [0.49, 4.37, 36.47], [0.21, 1.56, 36.3], [3.37, 5.39, 35.12], [2.19, 0.47, 35.15], [1.42, 3.56, 34.17], [3.79, 2.43, 33.81], [0.92, 12.37, 32.8], [0.43, 3.0, 32.73], [1.02, 1.2, 32.77], [-0.31, 4.72, 32.59], [4.25, 2.4, 31.19], [1.79, 3.58, 31.64], [0.31, 9.95, 48.89], [2.75, 8.44, 48.88], [0.94, 12.3, 47.47], [-0.85, 9.2, 47.69], [-0.04, 7.49, 47.69], [-1.66, 10.9, 47.68], [2.78, 8.58, 46.31], [0.3, 9.82, 46.31], [0.93, 6.71, 45.14], [2.14, 11.68, 45.14], [1.54, 9.2, 43.85], [-1.45, 12.3, 43.85], [-0.73, 10.57, 43.85], [-0.98, 7.82, 43.85], [2.13, 11.68, 42.55], [0.94, 6.71, 42.55], [0.34, 9.81, 41.43], [2.73, 8.58, 41.43], [0.94, 12.3, 40.13], [-0.85, 9.2, 40.13], [-0.13, 7.47, 40.13], [-1.57, 10.92, 40.13], [2.73, 8.58, 38.83], [0.35, 9.81, 38.83], [0.94, 6.71, 37.71], [2.13, 11.68, 37.71], [1.54, 9.18, 36.5], [-1.43, 12.27, 36.44], [-0.71, 10.55, 36.39], [-1.0, 7.78, 36.33], [2.21, 11.61, 35.06], [0.93, 6.71, 35.11], [0.12, 9.97, 33.6], [2.7, 8.52, 33.69], [2.14, 5.99, 32.89], [-0.96, 9.15, 32.34], [0.09, 7.63, 32.4], [-2.03, 10.67, 32.16], [2.77, 8.01, 31.1], [0.06, 10.07, 30.96]], "relaxed_positions_A": [[2.38, 1.38, 7.11], [-0.0, 2.76, 7.64], [0.0, 0.0, 9.95], [2.39, 1.38, 12.13], [0.0, 2.76, 13.01], [2.39, 1.38, 15.03], [0.0, 2.76, 15.9], [0.0, 0.0, 18.09], [2.39, 1.38, 20.28], [0.0, 2.76, 21.16], [2.39, 1.38, 23.18], [0.0, 2.76, 24.05], [4.74, 0.06, 26.24], [2.32, 1.26, 28.58], [-0.06, 2.72, 29.33], [-0.0, 5.52, 7.11], [2.39, 6.89, 7.64], [2.39, 4.14, 9.95], [0.0, 5.51, 12.13], [2.39, 6.89, 13.01], [0.0, 5.51, 15.03], [2.39, 6.89, 15.9], [2.39, 4.14, 18.09], [0.0, 5.51, 20.28], [2.39, 6.89, 21.16], [0.0, 5.51, 23.18], [2.39, 6.89, 24.05], [2.4, 4.15, 26.44], [0.07, 5.6, 28.76], [2.5, 7.19, 29.28], [2.38, 9.65, 7.11], [-0.0, 11.03, 7.64], [0.0, 8.28, 9.95], [2.39, 9.65, 12.13], [0.0, 11.03, 13.01], [2.39, 9.65, 15.03], [0.0, 11.03, 15.9], [0.0, 8.27, 18.09], [2.39, 9.65, 20.28], [0.0, 11.03, 21.16], [2.39, 9.65, 23.18], [0.0, 11.03, 24.05], [0.01, 8.22, 26.2], [2.38, 9.71, 28.12], [-0.01, 10.82, 29.14], [1.51, 3.74, 48.86], [3.95, 2.23, 48.85], [2.14, 6.09, 47.44], [0.35, 2.99, 47.67], [1.16, 1.29, 47.66], [-0.46, 4.69, 47.65], [3.98, 2.37, 46.28], [1.5, 3.61, 46.29], [2.13, 0.5, 45.11], [3.34, 5.48, 45.11], [2.74, 2.99, 43.82], [-0.25, 6.09, 43.82], [0.47, 4.37, 43.82], [0.22, 1.61, 43.82], [3.33, 5.48, 42.52], [2.14, 0.5, 42.52], [1.55, 3.6, 41.4], [3.93, 2.38, 41.4], [2.14, 6.09, 40.1], [0.35, 2.99, 40.1], [1.07, 1.26, 40.1], [-0.37, 4.72, 40.1], [3.93, 2.37, 38.8], [1.55, 3.6, 38.8], [2.14, 0.5, 37.68], [3.33, 5.48, 37.68], [2.76, 2.95, 36.45], [-0.23, 6.06, 36.41], [0.49, 4.35, 36.48], [0.23, 1.57, 36.28], [3.39, 5.38, 35.08], [2.23, 0.45, 35.13], [1.41, 3.58, 34.2], [3.76, 2.42, 33.83], [0.9, 12.36, 32.73], [0.42, 2.98, 32.76], [0.98, 1.17, 32.83], [-0.29, 4.71, 32.6], [4.27, 2.4, 31.21], [1.8, 3.52, 31.67], [0.32, 9.94, 48.86], [2.76, 8.44, 48.85], [0.95, 12.3, 47.44], [-0.84, 9.19, 47.67], [-0.03, 7.49, 47.66], [-1.66, 10.89, 47.65], [2.79, 8.57, 46.28], [0.31, 9.81, 46.29], [0.94, 6.71, 45.11], [2.14, 11.68, 45.11], [1.54, 9.19, 43.82], [-1.44, 12.3, 43.82], [-0.72, 10.57, 43.82], [-0.97, 7.82, 43.82], [2.14, 11.68, 42.52], [0.95, 6.71, 42.52], [0.35, 9.81, 41.4], [2.73, 8.58, 41.4], [0.94, 12.3, 40.1], [-0.85, 9.19, 40.1], [-0.13, 7.47, 40.1], [-1.57, 10.92, 40.1], [2.73, 8.58, 38.8], [0.35, 9.81, 38.8], [0.95, 6.71, 37.68], [2.14, 11.68, 37.68], [1.55, 9.17, 36.34], [-1.43, 12.26, 36.39], [-0.71, 10.52, 36.39], [-0.98, 7.78, 36.31], [2.22, 11.6, 35.02], [0.97, 6.68, 35.08], [0.15, 9.96, 33.66], [2.71, 8.5, 33.74], [2.17, 5.98, 32.81], [-0.94, 9.14, 32.38], [0.1, 7.61, 32.45], [-2.0, 10.68, 32.23], [2.77, 8.04, 31.13], [0.09, 10.08, 31.01]], "largest_force_eV_per_A": 0.04}, "notes_on_the_results": {"warnings": ["The slab of BaTiF₆ carries a field, by which its levels are put 0.16 eV lower at the interface than in its middle. The values are less sure for that.", "In r²SCAN's narrower gaps the two crystals' bands overlap, so charge that passes between them may make the offsets too small."]}, "run_times": ["structure search with the learned potential PET-MAD and D3 (125 atoms): 243 s on 16 vCPUs (AMD EPYC).", "r²SCAN+rVV10 potentials and edges of a bulk crystal in our DFT code, 2 runs (5 to 8 atoms): 5 to 6 s each on 16 vCPUs (AMD EPYC).", "HSE06 band edges of a bulk crystal in our DFT code, 2 runs (5 to 8 atoms): 7 to 8 s each on 16 vCPUs (AMD EPYC).", "r²SCAN+rVV10 relaxation of a slab in our DFT code, 3 runs (45 to 125 atoms): 50 to 629 s each on 16 vCPUs (Intel Xeon).", "r²SCAN+rVV10 single point of a slab in our DFT code, 3 runs (45 to 125 atoms): 33 to 257 s each on 16 vCPUs (AMD EPYC, Intel Xeon)."]}